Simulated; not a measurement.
{"property": "ideal shear strength", "host": "Fe", "host_structure": "bcc", "load": "shear on (1 2 3) along [-1 -1 1]", "series": ["Ideal strengths of bcc Fe", "The ideal strength of bcc crystals in shear on (1 2 3) along [-1 -1 1]"], "definition": "The crystal's (1 2 3) planes, whose normal is z, are sheared evenly towards [-1 -1 1], which is x, with its atoms and the other five stresses relaxed. The ideal strength is the first peak of the true stress against the engineering strain, along a path that keeps the cell's periodicity and the symmetry that the load leaves. It is an upper bound for a crystal with no defects, and real ones usually fail far below it.", "method": "PBEsol, r²SCAN and RPBE each relaxed the crystal and followed its own path, in VASP 6.6.1 (a patched build), in a cell of 1 atom with 23,328 k-points and Methfessel–Paxton smearing of 0.16 eV. All values are from plane waves to 600 eV and the PAW dataset Fe_sv_GW. Stresses were corrected for the basis's Pulay stress. An optimiser of ours relaxed whatever the load's symmetry leaves free, until what was left should change the stress by about 1% or 0.02 GPa, though a point, even the peak, can be some 6% high where the crystal is about to give way. The highest point was then nudged, within that symmetry, and relaxed again more tightly. A fall of under 2% or 0.12 GPa isn't counted as a peak. The peak is the highest calculated point, so its strain can be off by half a step, and its stress can be about 2% low. The runs had collinear spin, from a ferromagnetic start. PBEsol's path was tested near its highest stress, and further back if it was unstable there. The test took the phonons by finite displacements (Phonopy), at the 32 wavevectors of a supercell of 32 atoms with 240 k-points, and long waves in every direction from the elastic constants under that stress. It misses instabilities at other wavevectors, and any that has healed by that strain. Wavevectors are in the conventional cell's reciprocal vectors. There is no spin–orbit coupling, zero-point motion or temperature.", "known_errors": "On the cases calculated so far, the main method missed its check against published measurements, most of them taken from abstracts or at second hand: a crystal's lowest limit in shear differed from the stress at an indenter's first pop-in by 38% (1.9 GPa) at the median of 22 crystals, and was the higher in 12, and the order was right in 83% of the pairs whose measurements differ by over 30%. In a sample of cases, a finer k-mesh with less smearing moved most peaks by under 1%, but several metals' by up to 7%. Where a curve pauses, the mesh can also decide whether that pause counts as the first peak, and so change the value severalfold. Single points in a second code, our DFT code, on the same structures gave most peak stresses within 2%, and all over 1 GPa within 6%. A metal's first slope is less certain than its peak. r²SCAN overstates ferromagnetic metals' moments, so PBEsol is the main method here.", "doubts": ["Some of these results are doubtful; see the notes after them."], "peak_stress_GPa": {"PBEsol": 8.92, "r2SCAN": 4.63, "RPBE": 5.4}, "agreement": "The methods span 4.29 GPa, or 68% of their mean size.", "strain_at_the_peak_percent": {"PBEsol": 18.7, "r2SCAN": 18.8, "RPBE": 14.0}, "how_the_path_ends": {"PBEsol, r2SCAN and RPBE": "The stress passes through a smooth peak."}, "earlier_instability": "In PBEsol no tested phonon or long wave is clearly unstable at a strain of 17.5%, where the stress is 99% of its highest.", "peak_stress_over_modulus_under_this_load_PBEsol": 0.099, "unstrained_crystal": {"space_group": "Im-3m (229)", "conventional_cell_to_which_the_indices_refer": {"PBEsol": {"a_ang": 2.788}, "r2SCAN": {"a_ang": 2.862}, "RPBE": {"a_ang": 2.861}}, "modulus_under_this_load_from_the_elastic_constants_PBEsol_GPa": 90, "the_same_from_a_parabola_through_the_path's_first_three_points_PBEsol_GPa": 91, "structure_PBEsol": {"cell_ang": [[0.805, -1.721, 1.49], [0.805, 2.151, 0.745], [-2.415, 0.0, 0.0]], "atoms_ang": ["Fe 0.000 0.000 0.000"]}}, "path_PBEsol": {"columns": ["strain_percent", "stress_GPa", "energy_meV_per_atom", "volume_change_percent", "strain_along_z_percent", "the_Fe–Fe_bond_that_stretches_most_ang", "moment_muB_per_cell"], "rows": ["0.0 | 0.0 | 0.0 | 0.0 | 0.0 | 2.788 | 2.1", "1.4 | 1.24 | 0.6 | 0.0 | 0.1 | 2.809 | 2.1", "3.5 | 2.95 | 3.6 | 0.0 | 0.4 | 2.842 | 2.1", "7.0 | 5.48 | 13.6 | 0.2 | 1.0 | 2.9 | 2.11", "10.5 | 7.36 | 28.9 | 0.5 | 1.6 | 2.96 | 2.13", "14.0 | 8.33 | 47.5 | 0.9 | 2.4 | 3.023 | 2.16", "17.5 | 8.86 | 67.7 | 1.3 | 3.1 | 3.084 | 2.18", "18.7 | 8.92 | 74.8 | 1.5 | 3.3 | 3.104 | 2.18", "21.0 | 8.76 | 88.6 | 1.7 | 3.6 | 3.142 | 2.19", "24.5 | 7.6 | 108.3 | 2.1 | 4.1 | 3.198 | 2.21"]}, "tests_of_stability_PBEsol": {"columns": ["strain_percent", "lowest_phonon", "stiffness_of_the_softest_long_wave_GPa"], "rows": ["17.5 | 4.04 THz at q = (0.5, 0, -0.5) | 7.4"]}, "path_r2SCAN_strain_percent_and_stress_GPa": "0.0 0.0; 1.4 0.68; 3.5 1.62; 7.0 2.61; 10.5 3.35; 14.0 4.14; 17.5 4.59; 18.8 4.63; 21.0 4.52; 24.5 3.9", "path_RPBE_strain_percent_and_stress_GPa": "0.0 0.0; 1.4 0.9; 3.5 2.11; 7.0 3.68; 10.5 4.94; 12.2 5.33; 14.0 5.4; 17.5 5.32; 21.0 5.16", "at_the_highest_stress_PBEsol": {"space_group": "P-1 (2)", "stresses_xx_yy_zz_yz_xz_xy_GPa_tension_positive": [-0.02, -0.02, 0.01, -0.01, 8.92, -0.01], "bonds_in_the_cell_with_their_lengths_unstrained_and_here_ang": ["1 Fe–Fe: 2.79 to 3.10", "1 Fe–Fe: 2.41 to 2.51", "1 Fe–Fe: 2.41 to 2.47", "1 Fe–Fe: 2.41 to 2.40", "1 Fe–Fe: 2.41 to 2.38", "1 Fe–Fe: 2.79 to 2.68", "1 Fe–Fe: 2.79 to 2.65"], "structure": {"cell_ang": [[1.055, -1.682, 1.539], [0.971, 2.132, 0.77], [-2.403, 0.0, 0.0]], "atoms_ang": ["Fe 0.000 0.000 0.000"]}}, "notes_on_the_results": {"doubts": ["The functionals can differ widely in Fe. In tension along [1 0 0], PBEsol's peak is over 80% higher than r²SCAN's and RPBE's."]}, "run_times": ["PBEsol relaxation of the crystal, in VASP (1 atoms): 169 s on 16 vCPUs (AMD EPYC).", "PBEsol relaxations along the path, in VASP, 11 runs (1 atoms): 1,422 to 4,869 s each on 16 vCPUs (AMD EPYC, Intel Xeon).", "PBEsol phonons and stiffness of the unstrained crystal, in VASP (32 atoms): 4,763 s on 32 vCPUs (AMD EPYC).", "PBEsol phonons and stiffness of the strained crystal, in VASP (32 atoms): 27,868 s on 32 vCPUs (AMD EPYC).", "r²SCAN relaxation of the crystal, in VASP (1 atoms): 167 s on 16 vCPUs (AMD EPYC).", "r²SCAN relaxations along the path, in VASP, 10 runs (1 atoms): 2,503 to 12,343 s each on 16 vCPUs (AMD EPYC, Intel Xeon).", "RPBE relaxation of the crystal, in VASP (1 atoms): 84 s on 16 vCPUs (AMD EPYC).", "RPBE relaxations along the path, in VASP, 9 runs (1 atoms): 1,639 to 5,948 s each on 16 vCPUs (AMD EPYC, Intel Xeon)."]}